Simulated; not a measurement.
{"formula": "Rb2ThTe3", "space_group": "C2/m", "property": "orbital make-up of the electronic states", "method": {"name": "r²SCAN+rVV10, with Löwdin's projections of the states", "program": "our DFT code", "known_error": "In our tests on 61 crystals, our DFT code and VASP agreed within 0.05 eV on a centre and 1 point on a share nine times in ten, but another choice of orbitals often changes a share by 10 to 60% of itself, and typically moves a centre by 0.1 eV, or by 0.3 for an early metal's d and 0.7 for a metal's p."}, "notes": ["Our DFT code projects the states on free atoms' orbitals, made orthogonal by Löwdin's method, and our own script averages over energy, so counts and shares are approximate.", "A shell's centre is the mean energy of the middle 80% of its filled states, over all its element's atoms, and its marks are the means around their 10% and 90% points. Its count includes its share of the bonds, so a formally empty shell has one too.", "Energies are from the valence-band top, and states are counted down to −12 eV, or −17 for Rb 4p, Th 6d, Te 5s and Te 5p. A shell may have gaps between its marks, so its centre is a mean and needn't be a level. Weight in a distant band can pull a mark far out, and the centre too.", "The shares of the highest filled and the lowest empty state are means over any states that are degenerate with them. Those within 0.3 eV can differ, since a flatter band nearby can outweigh that state.", "In reality the 5f states of Th are much changed by spin–orbit coupling and by correlation, which are left out, so their figures are only a rough guide.", "The rest of the states lies in shells that aren't named, such as most elements' outer s, or in no orbital, as between the atoms. Most metals' empty p shells aren't projected on, so their neighbours' counts and shares take in part of that weight.", "The d shell of Th is wide enough to take in part of the neighbours' states, so its weight in the filled states can be too high.", "The f shell of Th is empty in the free atom, so its count is mixed in from other states, and its weight in the filled states depends much on the projection.", "r²SCAN puts the empty f levels of Th too low, so their share of the lowest empty states can be too high.", "These states are calculated without spin–orbit coupling, which would split Rb 4p, Te 5p, Th 5f and Th 6d.", "The remaining notes are on the crystal's structure and ground state.", "The gap in r²SCAN+rVV10 is typically 20 to 30% too narrow, by our tests.", "With spin–orbit coupling a gap in r²SCAN+rVV10 is usually too narrow, so it needn't be nearer the real one than the gap without."], "structure": {"cell": {"a": 8.276, "b": 14.31, "c": 8.831, "beta": 108.3}, "sites": [["Rb", "2a", 0, 0, 0], ["Rb", "2d", 0, 0.5, 0.5], ["Rb", "4g", 0, 0.3477, 0], ["Th", "4h", 0, 0.1684, 0.5], ["Te", "4i", 0.1999, 0, 0.7072], ["Te", "8j", 0.2418, 0.1857, 0.2861]], "relaxed_in": "r²SCAN+rVV10", "starting_structure": "a guess, made by putting other elements into another crystal's structure, and relaxing or resizing it with learned potentials"}, "values": {"filled_shells": {"Rb 4p": {"electrons_per_atom": 6.0, "centre_eV": -10.48, "lower_mark_eV": -10.7, "upper_mark_eV": -9.8}, "Th 6d": {"electrons_per_atom": 2.3, "centre_eV": null, "lower_mark_eV": null, "upper_mark_eV": -0.7}, "Th 5f": {"electrons_per_atom": 0.6, "centre_eV": -0.45, "lower_mark_eV": -2.5, "upper_mark_eV": -0.1}, "Te 5s": {"electrons_per_atom": 1.7, "centre_eV": -9.34, "lower_mark_eV": -10.3, "upper_mark_eV": -9.0}, "Te 5p": {"electrons_per_atom": 4.8, "centre_eV": -0.95, "lower_mark_eV": -2.0, "upper_mark_eV": -0.2}}, "shares_within_0.3_eV_of_the_valence_band_top_percent": {"Te 5p": 88, "Th 5f": 8, "Th 6d": 1, "the rest": 3}, "shares_within_0.3_eV_of_the_conduction_band_bottom_percent": {"Th 6d": 54, "Th 5f": 23, "Te 5p": 6, "the rest": 16}, "shares_of_the_highest_filled_state_percent": {"Te 5p": 83, "Th 5f": 15, "Th 6d": 1, "the rest": 2}, "shares_of_the_lowest_empty_state_percent": {"Th 6d": 59, "Th 5f": 11, "Te 5p": 5, "Te 5s": 1, "the rest": 23}}, "ground_state": {"method": "r²SCAN+rVV10", "program": "our DFT code", "energy_above_hull_meV_per_atom": 0, "magnetic_order": "none"}, "repeats": [{"of": "the analysis of the shells", "report": ["Where the record gives no value, any figure that this repeat has for it isn't a value either.", "Our own script projected VASP's r²SCAN+rVV10 states of our DFT code's structure on free atoms' orbitals, made orthogonal by Löwdin's method, so counts and shares are approximate.", "Filled states per atom, of the shells that this analysis covers, with their centre, and in brackets their mean energies around the 10% and the 90% mark: Rb 4p, 6.0 electrons at −10.50 eV (−10.75 to −9.85); Th 6d, 2.3 electrons at −2.02 eV (−8.26 to −0.69); Th 5f, 0.6 electrons at −0.45 eV (−2.54 to −0.08); Te 5s, 1.7 electrons at −9.33 eV (−10.24 to −9.00); Te 5p, 4.8 electrons at −0.95 eV (−2.01 to −0.16).", "Energies are from the valence-band top, and states are counted down to −12 eV, or −17 for Rb 4p, Th 6d, Te 5s and Te 5p. A shell may have gaps between its marks, and a little weight in a distant band can pull either one far out. The d shell of Th is wide enough to take in part of its neighbours' states, so its count can be too high. The f shell of Th is empty in the free atom, so what is counted in it is mixed in from other states, and depends much on the projection.", "The highest energy at which Rb 4p holds most of the states is −10.10 eV, and the next band begins 0.10 eV above that."]}, {"of": "the analysis of the band edges", "report": ["Where the record gives no value, any figure that this repeat has for it isn't a value either.", "Our own script projected VASP's r²SCAN+rVV10 states of our DFT code's structure on free atoms' orbitals, made orthogonal by Löwdin's method, so counts and shares are approximate.", "States within 0.3 eV of the valence-band top: 88% Te 5p, 8% Th 5f, 1% Th 6d and 3% in other orbitals. The highest filled state itself is 83% Te 5p, 15% Th 5f and 1% Th 6d. The f shell of Th is empty in the free atom, so its share depends much on the projection.", "States within 0.3 eV of the conduction-band bottom: 56% Th 6d, 22% Th 5f, 7% Te 5p and 15% in other orbitals. The lowest empty state itself is 61% Th 6d, 11% Th 5f, 5% Te 5p, 1% Te 5s and 22% in other orbitals.", "The analysis covers only Th 6d, Th 5f, Te 5s and Te 5p, so any other shell, such as the s of Rb and Th, counts among the other orbitals, however large its part.", "In reality the 5f states of Th are much changed by spin–orbit coupling and by correlation, which are left out, so their figures are only a rough guide."]}], "notes_on_the_results": {"notes": ["Part of Th 6d lies far down, among the s bands, which pull its lower mark down to −8.3 eV, and can pull its centre too, which comes out at −2.04 eV, so neither is given as a value.", "The highest energy at which Rb 4p holds most of the states is −10.09 eV, and the next band begins 0.10 eV above that."]}, "run_times": {"this_property": ["Our DFT code, r²SCAN+rVV10 single point with density of states (12 atoms, 48 k-points, 448-point k-mesh for the density of states): 77 s on 16 vCPUs (Intel Xeon)."]}}